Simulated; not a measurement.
{"reaction": "TiBr4 + AlI3 → TiBr3I + AlBrI2", "what": "Exchange of ligands in the gas: Br on Ti changes places with I on the Al of AlI3.", "about": "One reaction of two uncharged molecules in the gas. The first is a precursor for atomic layer or chemical vapour deposition, a fragment of one or the product of its earlier exchanges, and the other a co-reactant, etchant, by-product or radical that it may meet. Such reactions run where doses overlap, and are only analogues of those on a surface. The reaction was listed by rule, so the same pair may react faster in another way, and its molecules may never have been made. Each is taken as a monomer, though some, such as BH3 and many of Al's, dimerise. Formulas show which atoms are joined, and no multiple bonds.", "method": {"program": "PySCF 2.15.1, in Gaussian basis sets with density fitting. Elements beyond Kr have scalar-relativistic core potentials, and lighter ones no relativity.", "search": "The learned potential OrbMol-v2 searched each molecule's shapes, conformers and spins. It sought the path from random guesses with the bonds half made, and by drawing the free molecules together, and followed each saddle down on both sides. Isomers of one complex are taken to interconvert freely.", "structures": "The lowest few forms of each molecule and the lowest path's saddles were relaxed in ωB97X-D3(BJ), in def2-TZVP with def2-SVP on C and H. So were that path's intermediates, and the reactants' complex and the deepest one where the potential binds them by over 34 kJ/mol, in one whole spin. That functional also gave the harmonic vibrations (by finite differences), the dipoles, the Mayer bond orders and the Hirshfeld charges, whose free atoms are spherical, spin-restricted Hartree–Fock ones.", "energies": "Single points on those structures in def2-TZVPD, with no counterpoise correction. ωB97M-V is the main method, and each molecule has the spin that is lowest in it. Open shells are unrestricted, and so is a singlet saddle, pair's complex or molecule with a partly filled d shell, where ωB97X-D3(BJ) finds that lower. Those states were tested for stability only in that functional, from which the others start. The d⁰ molecules of Cr, Ru and Os were tested too, unless a doubt says otherwise, but are taken as open shells only where all four functionals prefer that by 8 kJ/mol or more, since exact exchange favours it. Other singlet molecules are restricted and untested. r²SCAN has no exact exchange, and usually puts barriers too low. Spin–orbit coupling is left out, but for the levels of free O, OH and halogen atoms, which are from separate first-order PBE0 runs in our DFT code.", "CCSD(T)": "On restricted Hartree–Fock orbitals with a frozen core, in def2-TZVPP, plus MP2's change on going to def2-QZVPP. It isn't extrapolated to a complete basis. Transition metals' outer s and p shells, and the d shells of Ga to Br and In to I, are correlated in these valence bases with no counterpoise correction, which overbinds their saddles and complexes (by up to 26 kJ/mol, or 39%, in a few tests in MP2).", "thermal_terms": "Ideal gases at 1 bar, of rigid rotors with unscaled harmonic vibrations, each in one conformer. The entropy of modes under about 100 cm⁻¹ is damped by Grimme's formula. All the methods share these terms.", "rates": "Transition-state theory from the free reactants over each saddle, with Eckart's tunnelling. That is in series with their meeting, as hard spheres 5 Å across, and with the products' parting, by detailed balance with such a meeting (or for a single product, with its falling apart at kT/h). They're forward rates, in the limit of high pressure, with any complex in a steady state. An error of 10 kJ/mol changes one eightfold at 300 °C. The shared entropies' error can be tenfold too, and isn't in the spread."}, "known_errors": ["Against measurements on small molecules, ωB97M-V missed three of our five marks. Its reaction enthalpies are off by 7 kJ/mol on average (8%) in 27 cases with no transition metal, which passed, and by 20 (24%) in 14 with one, which missed. Its 16 rates of abstraction are off threefold on average, which passed. Its 12 other rates are off twentyfold, and their changes between like cases by 106%, which missed. The worst are its only two of transition metals: Ti(NMe2)4 with NH3 is ten million times too slow, for no known reason, and Fe(CO)4 with H2, which changes spin, 20,000 times too fast. Its 20 activation energies are off by 7 kJ/mol (42%), which missed. In that order CCSD(T), which lacks that Ti case, is off by 6%, 16%, elevenfold, eightfold and 21%. Four more cases have no calculated rate. Nearly all the rates are of silanes and germanes, and none is of Mo, W, Ru, Rh or Ir, nor of an exchange between centres, a silylation, an addition to an oxo or a transfer of O.", "In 47 random cases with a rate, most of them small, a separate search from other random starts gave one over ten times higher in 1 (2%), by 300,000 times, and over ten times lower in 2.", "DFT refines only the potential's lowest saddle for a stage, unless that fails. "], "molecules": {"TiBr4": {"spin": "singlet", "reacting_bonds": ["Ti–Br 2.30 Å, order 1.24"], "dipole_D": 0.0, "symmetry_number": 12}, "AlI3": {"spin": "singlet", "reacting_bonds": ["Al–I 2.43 Å, order 1.29"], "charges_e": ["Al +0.35"], "dipole_D": 0.01, "symmetry_number": 6}, "TiBr3I": {"spin": "singlet", "reacting_bonds": ["Ti–I 2.49 Å, order 1.33"], "dipole_D": 0.38, "symmetry_number": 3}, "AlBrI2": {"spin": "singlet", "reacting_bonds": ["Al–Br 2.23 Å, order 1.26"], "charges_e": ["Al +0.38"], "dipole_D": 0.42, "symmetry_number": 2}}, "reaction_enthalpy_at_298_K_kJ_mol": {"ωB97M-V": 2.3, "PBE0-D3(BJ)": 1.9, "r²SCAN-D4": 0.7, "CCSD(T)": -2.0, "range": "4.3 kJ/mol, of values near zero", "signs": "too near zero to tell"}, "of_which_zero_point_kJ_mol": 0.0, "reaction_entropy_at_298_K_J_mol_K": 19.9, "ωB97M-V_reaction_free_energy_at_1_bar_kJ_mol": {"100 °C": -5.1, "200 °C": -7.0, "300 °C": -9.0, "400 °C": -10.9}, "paths": [{"whole_spin": "singlet", "tries": 64, "path": "The lowest found. A lower one may exist.", "stages": [{"no_barrier": "On the potential the free reactants can fall together into an intermediate with both the old and the new bonds with no barrier. ωB97X-D3(BJ) single points at 20 places on that approach, from +1 to -92 kJ/mol over those molecules in their lowest spins, show none over 4 kJ/mol, though one between two of them wouldn't show, and that functional and basis tend to bind more than ωB97M-V does."}, {"no_barrier": "On the potential the free products can fall together into an intermediate with both the old and the new bonds with no barrier. ωB97X-D3(BJ) single points at 19 places on that approach, from +1 to -91 kJ/mol over those molecules in their lowest spins, show none over 4 kJ/mol, though one between two of them wouldn't show, and that functional and basis tend to bind more than ωB97M-V does."}], "lowest_complexes_found": [{"what": "an intermediate with both the old and the new bonds", "enthalpy_over_the_free_reactants_at_298_K_kJ_mol": {"ωB97M-V": -38.6, "PW6B95-D3(BJ)": -53.2, "PBE0-D3(BJ)": -49.1, "r²SCAN-D4": -30.3, "range": "22.9 kJ/mol, 54% of their mean size", "signs": "agree"}, "entropy_at_298_K_J_mol_K": -163.2, "parting": ["Ti–Br 2.63 Å, order 0.62", "Al–I 2.58 Å, order 0.72"], "forming": ["Ti–I 2.73 Å, order 0.79", "Al–Br 2.37 Å, order 0.76"], "charge_on_the_first_reactants_atoms_e": 0.02}, {"what": "the products' complex", "enthalpy_over_the_free_reactants_at_298_K_kJ_mol": {"ωB97M-V": -42.5, "PW6B95-D3(BJ)": -58.4, "PBE0-D3(BJ)": -52.7, "r²SCAN-D4": -36.8, "range": "21.6 kJ/mol, 45% of their mean size", "signs": "agree"}, "entropy_at_298_K_J_mol_K": -170.6, "parting": ["Ti–Br 2.60 Å, order 0.65", "Al–I 4.38 Å, order 0.00"], "forming": ["Ti–I 2.47 Å, order 1.50", "Al–Br 2.37 Å, order 0.74"], "other_bonds_between_the_two": ["Br–Al 2.38 Å, order 0.73"], "charge_on_the_first_reactants_atoms_e": 0.03}]}], "rates": {"no_saddle": "The methods enter only by the reaction's free energy, so their agreement says nothing of the rate's error.", "°C": [100, 200, 300, 400], "log10_rate_constant_cm3_per_molecule_and_s": {"ωB97M-V": [-9.9, -9.8, -9.8, -9.7], "PBE0-D3(BJ)": [-9.9, -9.8, -9.8, -9.7], "r²SCAN-D4": [-9.8, -9.8, -9.8, -9.7], "CCSD(T)": [-9.8, -9.8, -9.7, -9.7], "range": [0.1, 0.0, 0.1, 0.0]}, "ωB97M-V_log10_chance_per_collision": [-0.1, -0.1, -0.1, -0.1], "ωB97M-V_limited_at_300_°C_by": "the reactants' meeting, so this is only a ceiling, and the need to line up can make the real rate far lower"}, "doubts": ["Some of these results are doubtful; see the notes after them."], "notes_on_the_results": {"doubts": ["TiBr3I didn't converge in PW6B95-D3(BJ)."]}, "run_times": ["search over shapes, conformers and spins, with the learned potential OrbMol-v2, 4 runs (4 to 5 atoms): 13 to 21 s each on 4 vCPUs (AMD EPYC, Intel Xeon).", "ωB97X-D3(BJ) relaxations and vibrations, and single points in four functionals, in PySCF, 4 runs (4 to 5 atoms): 116 to 1,258 s each on 8 vCPUs (AMD EPYC).", "search for a reaction's path, with the learned potential OrbMol-v2 (9 atoms): 168 s on 16 vCPUs (AMD EPYC).", "ωB97X-D3(BJ) single points along a path, in PySCF, 2 runs (9 atoms): 1,119 to 1,258 s each on 16 vCPUs (AMD EPYC, Intel Xeon).", "ωB97X-D3(BJ) relaxation of a complex, its vibrations, and single points in four functionals, in PySCF, 3 runs (9 atoms): 2,787 to 4,483 s each on 16 vCPUs (AMD EPYC).", "CCSD(T) in a triple-zeta basis, and MP2 in that and a quadruple-zeta one, in PySCF, 2 runs (5 atoms): 789 to 996 s each on 16 vCPUs (AMD EPYC).", "CCSD(T) in a triple-zeta basis, and MP2 in that and a quadruple-zeta one, in PySCF, 2 runs (4 atoms): 284 to 289 s each on 8 vCPUs (AMD EPYC)."]}